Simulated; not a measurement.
{"film": "amorphous In–Ga–Zn oxide (In:Ga:Zn = 2:1:1)", "defect": "an added H₂ molecule", "series": "H₂ molecules in amorphous In–Ga–Zn oxide (In:Ga:Zn = 2:1:1), from site to site", "method": "Plane-wave PAW DFT in our DFT code, at the one k-point (¼, ¼, ¼) and at the film's own fixed lattice. r²SCAN found the structures, with the middle of a smooth cutoff at 330 eV in the searches and then at 540 eV. HSE06, DD-PBE0 and HISS are single points at those structures, at 510 eV. DD-PBE0 has 1/ε∞ = 0.267 of exact exchange, by the film's calculated ε∞, and HISS is a double range-separated hybrid. An even number of electrons was relaxed without spin, and then tested for a lower magnetic state in r²SCAN, but in the hybrids only at saddles with a narrow gap. \"HSE06, relaxed\" is no single point, but has each structure converged again in HSE06. At each charge DFT relaxed starting structures about the site, and for a full shell that stayed there a learned potential proposed more. The lowest form at the site was taken, which needn't be the lowest in the cell. Where hops were searched, it then settled, step by step, into any lower minimum that it reaches with its electrons kept, either over less than 0.2 eV or, if that minimum is no hop away, by a way no higher than its lowest hop. Values are for the settled form unless they say otherwise. Only intact H₂ was searched, and a split pair may lie lower. Its turning is treated as a harmonic vibration, which is crude in a wide void. A hop moves an O or H by over 1.5 Å to another site, or changes what an H is bonded to. It keeps any trapped electrons at every minimum and saddle on its way, and in r²SCAN has a barrier back of at least 0.15 eV. Its barrier is r²SCAN's highest saddle over the start, with no zero-point energy or correction for images. Where it has several, those within 0.1 eV of that one were tested too, and some lower ones, as where its prefactor is large. Its rate adds the waiting time over any of them that lengthens the wait by a quarter or more in some method. An untested one may still be the slowest. A rate is along that one way, and counts no time in any minimum but the start. A hop's end may fall further. A single hop may be undone, so these aren't the activation energies of diffusion. Climbing-image nudged elastic bands (NEBs) ran towards the likeliest neighbouring minima. A saddle was sought at each hump, and any that converged was relaxed down both sides, until saddles, or NEBs with no hump, joined the two ends, or a few rounds had run. The lowest hops found are given, with each sort of end in turn. Rates are from harmonic transition-state theory with quantum modes and no thermal expansion, times Skodje and Truhlar's tunnelling factor for a parabolic barrier. A prefactor is one saddle's rate divided by exp(−barrier/kT), so it includes the zero-point energy, which the barrier leaves out. Every method's rate has r²SCAN's prefactor, in which any other mode within 15 cm⁻¹ of zero counts as 15. The modes are the whole cell's, at the lower cutoff. Structures and charges are r²SCAN's. In, Ga and Zn count as bonded to O within 2.65, 2.35 and 2.5 Å, and to H within 2.45, 2.2 and 2.25. A bond to O is broken or made if it passes that by 0.15 Å on both sides. Coordinates are in Å from the O, the vacant site, the H or the middle of two H.", "film's_making": "The film is modelled by 8 cubic, periodic and stoichiometric cells of 171 atoms, with no surface and no hydrogen of their own. A learned potential cooled each from a melt, at 10 K/ps from 1,900 to 700 K, at no pressure. r²SCAN relaxed the cells to zero pressure, though a cube keeps a shear stress of about 1 GPa, and aged them: it put a vacancy (neutral, and +2) or a proton at each O, or a hydride beside each metal atom, relaxed, undid that and relaxed again, and kept any form that was over 0.04 eV lower with no O–O or metal–metal bond. A wider search can still find lower ones. A sputtered or ALD film isn't made so, and its structure may differ.", "known_errors": "At 34 sites r²SCAN's search was repeated with twice the effort and another seed. Of their 50 lowest barriers, 37 stayed within 0.05 eV. The rest moved by a median of 24%, and three several-fold, mostly as the defect began in another form. At the full cutoff and with opposite finite differences, 12 hops' r²SCAN prefactors moved by 0.08 of a decade (root mean square; 20%), but the harmonic approximation itself wasn't tested. Converged again in cells eight times as large, in r²SCAN at the lower cutoff, 61 barriers moved by 0.10 eV (root mean square; 12% of their mean), and most where the defect rearranges the film widely. Nine more had saddles whose filled level lay over r²SCAN's conduction edge or within 0.3 eV of it, and at least four of those ionised. Even with their electrons kept at the defect, the nine fell by 25% on average (17% in HSE06 at those structures), and two by over 75%. At the same structures, 31 r²SCAN barriers differed in VASP by 0.05 eV (root mean square; 6%). Against the RPA at the same structures, 36 barriers of defects with H were on average 12% lower in r²SCAN, and 7 to 8% in HSE06 and DD-PBE0, while HISS's scattered by 12%. For 24 of bare vacancies, the root mean square difference was 5% in HSE06 and DD-PBE0, 10% in r²SCAN and 14% in HISS.", "lab_check": "We found no measured barrier or rate that is known to be this defect's, so these values are unchecked. Models of films' anneals and transistors' drift that were built on like calculations have missed their tests against measurements.", "cell": {"atoms": "In36 Ga18 Zn18 O99", "side_Å": 13.01, "film's_density_g/cm³": 6.1}, "site": "cell 2, site 105, an O that was chosen beside its cell's widest void", "charges": [{"charge": "0", "start": {"hydrogen_is": "H₂", "hydrogen": [{"nearest_O_Å": 2.3, "other_H_Å": 0.744, "Bader_charge_e": -0.06}, {"nearest_O_Å": 2.361, "other_H_Å": 0.744, "Bader_charge_e": 0.04}]}, "search": "33 relaxations at neighbouring places, 38 NEBs and 44 saddles", "hops": [{"hop": "from H₂ to one H on metal and a hydroxyl", "saddles_on_the_way": 1, "H_moves_Å": [1.85, 1.54], "film's_change": {"furthest_move": "O by 0.60 Å", "move_over_0.5_Å": "1 O", "bonds_made": "1 In–O and 1 Zn–O"}, "saddle": {"its_unstable_mode_moves_most": "H", "hydrogen": [{"nearest_O_Å": 1.301, "next_O_Å": 2.42, "between_those_O_Å": 2.86, "nearest_O's_metals": "Zn at 2.03 Å (4 O), In at 2.10 Å (5 O), In at 2.12 Å (6 O)", "its_metals": "Ga at 2.14 Å (4 O)", "other_H_Å": 0.926, "Bader_charge_e": 0.36}, {"nearest_O_Å": 2.222, "its_metals": "Ga at 1.84 Å (4 O)", "other_H_Å": 0.926, "Bader_charge_e": -0.37}], "atoms_within_3.5_Å_of_the_moving_H_xyz": "H 0.00 0.00 0.00; H 0.25 -0.33 -0.83; O -0.39 0.60 1.09; Ga 1.41 -1.59 -0.17; O 2.34 -0.14 0.63; In -1.69 1.79 -0.06; In 1.42 1.14 2.06; Zn -1.75 -0.43 2.19; O 0.16 -2.65 -1.15; Ga -1.57 -2.17 -1.57; O -2.72 -1.67 -0.28; Ga 2.98 1.20 -0.55; O -0.58 2.82 -1.65; O -2.90 0.78 -1.43; O 2.03 2.65 0.18; O 1.58 -2.71 1.39; O 2.51 0.87 -2.27", "imaginary_wavenumber_cm⁻¹": 703}, "end": {"hydrogen_is": "one H on metal and a hydroxyl", "hydrogen": [{"nearest_O_Å": 1.009, "next_O_Å": 2.46, "between_those_O_Å": 2.91, "nearest_O's_metals": "Zn at 2.12 Å (4 O), In at 2.14 Å (5 O), In at 2.17 Å (6 O)", "other_H_Å": 1.308, "Bader_charge_e": 0.55}, {"nearest_O_Å": 2.3, "its_metals": "Ga at 1.63 Å (4 O)", "other_H_Å": 1.308, "Bader_charge_e": -0.45}]}, "end_over_the_start_eV": {"r²SCAN": 0.52, "HSE06": 0.5, "DD-PBE0": 0.51, "HISS": 0.68, "HSE06, relaxed": 0.5}, "barrier_eV": {"r²SCAN": 0.75, "HSE06": 0.76, "DD-PBE0": 0.78, "HISS": 0.93, "HSE06, relaxed": 0.77}, "barrier's_range_across_methods": {"eV": 0.18, "percent_of_their_mean": 23}, "zero-point_change_eV": 0.0, "rates": {"100 °C": {"prefactor_THz": 2.1, "log10_of_the_rate_per_second": {"r²SCAN": 2.2, "HSE06": 2.0, "DD-PBE0": 1.8, "HISS": -0.2, "HSE06, relaxed": 1.9}, "range_in_decades": 2.5, "H's_rate_over_D's": 2.0}, "250 °C": {"prefactor_THz": 1.2, "log10_of_the_rate_per_second": {"r²SCAN": 4.9, "HSE06": 4.7, "DD-PBE0": 4.6, "HISS": 3.1, "HSE06, relaxed": 4.7}, "range_in_decades": 1.8, "H's_rate_over_D's": 1.9}, "400 °C": {"prefactor_THz": 0.86, "log10_of_the_rate_per_second": {"r²SCAN": 6.3, "HSE06": 6.2, "DD-PBE0": 6.1, "HISS": 5.0, "HSE06, relaxed": 6.2}, "range_in_decades": 1.4, "H's_rate_over_D's": 1.8}}}, {"hop": "from H₂ to one H on metal and a hydroxyl", "saddles_on_the_way": 1, "H_moves_Å": [0.74, 0.97], "film's_change": {"furthest_move": "O by 0.90 Å", "move_over_0.5_Å": "3 O", "bonds_broken": "1 Ga–O", "bonds_made": "1 In–O"}, "saddle": {"its_unstable_mode_moves_most": "H", "hydrogen": [{"nearest_O_Å": 2.251, "its_metals": "In at 2.04 Å (5 O)", "other_H_Å": 1.033, "Bader_charge_e": -0.42}, {"nearest_O_Å": 1.22, "next_O_Å": 2.63, "between_those_O_Å": 2.99, "nearest_O's_metals": "Ga at 1.96 Å (4 O), Zn at 2.02 Å (4 O), In at 2.35 Å (6 O)", "other_H_Å": 1.033, "Bader_charge_e": 0.43}], "atoms_within_3.5_Å_of_the_moving_H_xyz": "H 0.00 0.00 0.00; H -0.13 -0.21 1.00; O 0.07 0.32 -1.18; Ga -0.97 1.96 -0.94; Zn 2.00 0.87 -1.42; O -0.65 2.40 0.85; O 2.65 0.13 0.28; In -1.31 0.82 2.31; In -0.08 -1.84 -2.09; O -1.72 -2.14 -0.71; O -2.84 0.04 1.06; O -2.68 1.41 -1.28; O 0.25 -2.99 1.41; Ga -1.52 -2.79 1.02; O 1.76 -2.65 -1.27", "imaginary_wavenumber_cm⁻¹": 926}, "end": {"hydrogen_is": "one H on metal and a hydroxyl", "hydrogen": [{"nearest_O_Å": 2.746, "its_metals": "In at 1.79 Å (5 O)", "other_H_Å": 1.937, "Bader_charge_e": -0.43}, {"nearest_O_Å": 0.982, "next_O_Å": 2.4, "between_those_O_Å": 2.83, "nearest_O's_metals": "Ga at 1.99 Å (4 O), Zn at 2.07 Å (4 O), In at 2.41 Å (6 O)", "other_H_Å": 1.937, "Bader_charge_e": 0.59}]}, "end_over_the_start_eV": {"r²SCAN": 0.57, "HSE06": 0.55, "DD-PBE0": 0.55, "HISS": 0.59, "HSE06, relaxed": 0.56}, "barrier_eV": {"r²SCAN": 0.78, "HSE06": 0.87, "DD-PBE0": 0.89, "HISS": 1.08, "HSE06, relaxed": 0.86}, "barrier's_range_across_methods": {"eV": 0.29, "percent_of_their_mean": 33}, "zero-point_change_eV": -0.07, "rates": {"100 °C": {"prefactor_THz": 67.0, "log10_of_the_rate_per_second": {"r²SCAN": 3.3, "HSE06": 2.1, "DD-PBE0": 1.8, "HISS": -0.7, "HSE06, relaxed": 2.2}, "range_in_decades": 4.0, "H's_rate_over_D's": 3.4}, "250 °C": {"prefactor_THz": 24.0, "log10_of_the_rate_per_second": {"r²SCAN": 5.9, "HSE06": 5.0, "DD-PBE0": 4.8, "HISS": 3.0, "HSE06, relaxed": 5.1}, "range_in_decades": 2.8, "H's_rate_over_D's": 2.7}, "400 °C": {"prefactor_THz": 13.0, "log10_of_the_rate_per_second": {"r²SCAN": 7.3, "HSE06": 6.6, "DD-PBE0": 6.5, "HISS": 5.1, "HSE06, relaxed": 6.7}, "range_in_decades": 2.2, "H's_rate_over_D's": 2.3}}}, {"hop": "H₂ moves to another place", "saddles_on_the_way": 1, "H_moves_Å": [2.88, 2.85], "film's_change": {"furthest_move": "O by 0.25 Å"}, "saddle": {"its_unstable_mode_moves_most": "H", "hydrogen": [{"nearest_O_Å": 1.874, "its_metals": "In at 2.33 Å (5 O)", "other_H_Å": 0.745, "Bader_charge_e": -0.04}, {"nearest_O_Å": 1.82, "its_metals": "Zn at 2.13 Å (4 O)", "other_H_Å": 0.745, "Bader_charge_e": 0.01}], "atoms_within_3.5_Å_of_the_moving_H_xyz": "H 0.00 0.00 0.00; H -0.72 0.14 0.12; O 1.36 -1.19 -0.24; Zn 0.50 -0.54 -2.00; Ga 1.69 -0.79 1.50; O 0.70 0.65 2.22; In -0.50 2.24 1.11; O -2.31 1.08 0.44; O -1.41 -0.95 -2.03; O 1.14 2.54 -0.08; Ga -2.45 0.48 -1.39; O 0.56 1.29 -2.87; Ga 1.34 2.62 -1.86", "imaginary_wavenumber_cm⁻¹": 348}, "end": {"hydrogen_is": "H₂", "hydrogen": [{"nearest_O_Å": 2.041, "its_metals": "Zn at 2.04 Å (4 O), In at 2.39 Å (5 O)", "other_H_Å": 0.75, "Bader_charge_e": 0.04}, {"nearest_O_Å": 2.2, "its_metals": "Zn at 2.03 Å (4 O), In at 2.33 Å (5 O)", "other_H_Å": 0.75, "Bader_charge_e": -0.06}]}, "end_over_the_start_eV": {"r²SCAN": 0.76, "HSE06": 0.74, "DD-PBE0": 0.74, "HISS": 0.76, "HSE06, relaxed": 0.74}, "barrier_eV": {"r²SCAN": 0.99, "HSE06": 0.99, "DD-PBE0": 1.0, "HISS": 1.07, "HSE06, relaxed": 0.99}, "barrier's_range_across_methods": {"eV": 0.09, "percent_of_their_mean": 9}, "zero-point_change_eV": 0.03, "rates": {"100 °C": {"prefactor_THz": 1.3, "log10_of_the_rate_per_second": {"r²SCAN": -1.2, "HSE06": -1.3, "DD-PBE0": -1.4, "HISS": -2.4, "HSE06, relaxed": -1.3}, "range_in_decades": 1.2, "H's_rate_over_D's": 1.1}, "250 °C": {"prefactor_THz": 1.5, "log10_of_the_rate_per_second": {"r²SCAN": 2.7, "HSE06": 2.6, "DD-PBE0": 2.5, "HISS": 1.8, "HSE06, relaxed": 2.6}, "range_in_decades": 0.8, "H's_rate_over_D's": 1.3}, "400 °C": {"prefactor_THz": 1.6, "log10_of_the_rate_per_second": {"r²SCAN": 4.8, "HSE06": 4.8, "DD-PBE0": 4.7, "HISS": 4.2, "HSE06, relaxed": 4.8}, "range_in_decades": 0.6, "H's_rate_over_D's": 1.3}}}]}], "note_on_the_runs": "A run of rough relaxations has up to four, with the time of all and the steps of the longest.", "run_times": ["rough r²SCAN relaxations of a search, in our DFT code, 9 runs (173 atoms): 126 to 782 s each on 8 vCPUs (AMD EPYC, Intel Xeon).", "rough r²SCAN bands, with their saddles and descents, in our DFT code, 38 runs (173 atoms): 250 to 2,430 s each on 8 vCPUs (AMD EPYC).", "r²SCAN saddle search and single point, in our DFT code, 3 runs (173 atoms): 206 to 363 s each on 8 vCPUs (AMD EPYC).", "single points in HSE06, DD-PBE0, HISS, with the search for lower states, in our DFT code (173 atoms): 51 s on one H100.", "HSE06 saddle search and single point, in our DFT code, 3 runs (173 atoms): 30 to 35 s each on one H200.", "r²SCAN relaxation and single point, in our DFT code, 3 runs (173 atoms): 191 to 252 s each on 8 vCPUs (AMD EPYC).", "single points in HSE06, DD-PBE0, HISS, with the search for lower states, in our DFT code, 5 runs (173 atoms): 43 to 56 s each on one H200.", "HSE06 relaxation and single point, in our DFT code (173 atoms): 28 s on one H100.", "the whole cell's rough r²SCAN force constants, by finite differences, in our DFT code, 4 runs (173 atoms): 182 to 190 s each on one H200.", "HSE06 relaxation and single point, in our DFT code, 2 runs (173 atoms): 24 to 30 s each on one H200."]}